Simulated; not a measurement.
{"series": "Paramagnetic pairs with an interstitial H in θ-Al₂O₃, at the charge 0", "what_changes": "its partner (a small v is a vacancy)", "about": "These values are gathered from the members' own records, and the series may have further members that aren't given here. A pair of members is compared in the methods that have both. The methods disagree on it if two put it in opposite orders, each by more than any stated margin, and it's otherwise too close to tell if one is within that margin. Signs are counted likewise. A percentage is null where the mean size is within the margin. Agreement between methods doesn't show that they're right.", "quantities": [{"quantity": "the principal hyperfine coupling of ²⁷Al, for the shell and along the axis where it's largest in HSE06, in MHz", "methods_and_checks": ["These are calculated by DFT in VASP, in HSE06, a dielectric-dependent PBE0, r²SCAN and PBEsol, all at HSE06's static structure, with no spin–orbit coupling. Even in the hybrids, a small isotropic part can be off by tens of per cent or more for that reason, as each record's tests on radicals show. Each cell has one k-point. For the same spin density a coupling goes as 1/S. Against measured couplings, HSE06's median error in size was 7% for nuclei other than transition-metal guests' own, which passed our check, and 39% for those, which missed it: d³ and d⁵ ions were too small, and the d⁷ and d⁸ ions of Co, Ni and Cu too large."], "members": [{"member": "Ga_Al, S = 1/2", "note": "on site 1 of Al's 2 kinds (4 O at a mean 1.77 Å in the crystal); never the lowest charge", "HSE06": 20.9, "DD-PBE0": 19.7, "r²SCAN": 22.2, "PBEsol": 26.8}, {"member": "v_Al, S = 1", "note": "on site 1 of Al's 2 kinds (4 O at a mean 1.77 Å in the crystal)", "HSE06": -13.3, "DD-PBE0": -14.5, "r²SCAN": -11.4, "PBEsol": -10.4}, {"member": "v_O, S = 1/2", "note": "on site 3 of O's 3 kinds (3 Al at a mean 1.79 Å in the crystal); never the lowest charge", "HSE06": 477.0, "DD-PBE0": 479.0, "r²SCAN": 476.0, "PBEsol": 470.0}], "agreement": {"margin": 1.0, "all methods": {"on_each_member's_sign": {"agree": 3, "disagree": 0}, "on_each_pair's_order": {"agree": 3, "disagree": 0}}, "DD-PBE0 against HSE06": {"on_each_member's_sign": {"agree": 3, "disagree": 0}, "on_each_pair's_order": {"agree": 3, "disagree": 0}, "mean_difference": -0.133, "mean_absolute_difference_as_percent_of_the_mean_size": 0.9, "mean_absolute_difference_in_changes_between_members_as_percent_of_their_mean_size": 0.7}, "r²SCAN against HSE06": {"on_each_member's_sign": {"agree": 3, "disagree": 0}, "on_each_pair's_order": {"agree": 3, "disagree": 0}, "mean_difference": 0.733, "mean_absolute_difference_as_percent_of_the_mean_size": 0.8, "mean_absolute_difference_in_changes_between_members_as_percent_of_their_mean_size": 0.6}, "PBEsol against HSE06": {"on_each_member's_sign": {"agree": 3, "disagree": 0}, "on_each_pair's_order": {"agree": 3, "disagree": 0}, "mean_difference": 0.6, "mean_absolute_difference_as_percent_of_the_mean_size": 3.1, "mean_absolute_difference_in_changes_between_members_as_percent_of_their_mean_size": 2.6}}}, {"quantity": "the principal hyperfine coupling of ¹⁷O, for the shell and along the axis where it's largest in HSE06, in MHz", "methods_and_checks": ["These are calculated by DFT in VASP, in HSE06, a dielectric-dependent PBE0, r²SCAN and PBEsol, all at HSE06's static structure, with no spin–orbit coupling. Even in the hybrids, a small isotropic part can be off by tens of per cent or more for that reason, as each record's tests on radicals show. Each cell has one k-point. For the same spin density a coupling goes as 1/S. Against measured couplings, HSE06's median error in size was 7% for nuclei other than transition-metal guests' own, which passed our check, and 39% for those, which missed it: d³ and d⁵ ions were too small, and the d⁷ and d⁸ ions of Co, Ni and Cu too large."], "members": [{"member": "Ga_Al, S = 1/2", "note": "on site 1 of Al's 2 kinds (4 O at a mean 1.77 Å in the crystal); never the lowest charge", "HSE06": -209.0, "DD-PBE0": -216.0, "r²SCAN": -217.0, "PBEsol": -186.0}, {"member": "v_Al, S = 1", "note": "on site 1 of Al's 2 kinds (4 O at a mean 1.77 Å in the crystal)", "HSE06": -157.0, "DD-PBE0": -161.0, "r²SCAN": -180.0, "PBEsol": -125.0}, {"member": "v_O, S = 1/2", "note": "on site 3 of O's 3 kinds (3 Al at a mean 1.79 Å in the crystal); never the lowest charge", "HSE06": -58.3, "DD-PBE0": -58.6, "r²SCAN": -60.9, "PBEsol": -58.7}], "agreement": {"margin": 1.0, "all methods": {"on_each_member's_sign": {"agree": 3, "disagree": 0}, "on_each_pair's_order": {"agree": 3, "disagree": 0}}, "DD-PBE0 against HSE06": {"on_each_member's_sign": {"agree": 3, "disagree": 0}, "on_each_pair's_order": {"agree": 3, "disagree": 0}, "mean_difference": -3.77, "mean_absolute_difference_as_percent_of_the_mean_size": 2.7, "mean_absolute_difference_in_changes_between_members_as_percent_of_their_mean_size": 4.4}, "r²SCAN against HSE06": {"on_each_member's_sign": {"agree": 3, "disagree": 0}, "on_each_pair's_order": {"agree": 3, "disagree": 0}, "mean_difference": -11.2, "mean_absolute_difference_as_percent_of_the_mean_size": 7.9, "mean_absolute_difference_in_changes_between_members_as_percent_of_their_mean_size": 13.5}, "PBEsol against HSE06": {"on_each_member's_sign": {"agree": 3, "disagree": 0}, "on_each_pair's_order": {"agree": 3, "disagree": 0}, "mean_difference": 18.2, "mean_absolute_difference_as_percent_of_the_mean_size": 13.1, "mean_absolute_difference_in_changes_between_members_as_percent_of_their_mean_size": 21.5}}}]}